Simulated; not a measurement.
{"material": "Fm-3m HfN(100) on P4/nmm LiOH(001)", "family": "metals on semiconductors and insulators", "design": {"substrate": "LiOH", "film": "HfN", "fit": 1}, "method": "One abrupt interface between two stoichiometric slabs in vacuum, at 0 K, with the film strained to the substrate. Indices are on the axes of each space group's standard setting. Each crystal was relaxed beforehand in r²SCAN+rVV10 in VASP. The learned potential PET-MAD ranked its faces and endings, and with D3 chose the arrangement, and but for magnetic metals and some other magnets set the film's thinning and inner displacements and each slab's far face, which DFT holds as they are. r²SCAN+rVV10 in our DFT code (PAW, 480 eV, dipole correction) relaxed up to 6 Å on each side of the interface, and the same atoms of each slab alone, for up to three pairs of endings. The values are those of the pair with the highest work of separation less the cost of its two cuts, which is the potential's less what the bare slabs gain in DFT. Band edges are those of the unstrained bulk crystals in HSE06, plus any spin–orbit shift from r²SCAN in VASP, lined up by the atoms' potentials in each slab's middle, and followed to the interface along any field there.", "check_against_measurements": {"summary": "The barriers were compared with published measurements on 249 pairs, whatever face was measured and with a pair's two barriers related by its measured gap, and were 0.45 eV off for electrons and 0.53 for holes (root mean square), with the largest misses on wide gaps. Their differences between two substrates under one metal beat predicting none, though for electrons only narrowly without the gaps of over 5 eV, but those between two metals on one substrate didn't: they were 0.44 eV off against 0.38, though 70% of those measured at 0.2 eV or more had the right sign. The works were compared with those of 62 pairs, mostly from liquid drops on ceramics or glass and then raised by 28% (the median by which the solid metals' calculated surface energies exceed their liquids' measured surface tensions), and were 0.76 J/m² too high on average, most of all on nitrides, SiC and diamond, and their differences were worse than predicting none (1.04 against 0.54 J/m²). The dipole is unchecked. Where two metals' barriers were calculated to differ by 0.65 eV or more, the measured difference was typically a third of that, so a ranking of metals is the calculation's, and may not hold in real contacts. The 25 electron barriers that were calculated at 0.6 eV or less, with 1.5 eV or more for holes, were 0.5 eV too low on average. About a fifth of the library was added after this comparison: most of its magnets, ordered alloys and semimetals, every crystal of over 24 atoms, and those with Pr, Nd or a noble gas. Eleven electron barriers with those metals, seven of them Cr's, were then 0.77 eV off, or 0.43 without Cr on BN, which was 2.2 eV too low. Three more were stopped unfinished.", "properties": {"electron barrier": {"bar": "missed, with an error in a change of substrate of 0.63 eV, against a bar of 0.40 and 1.31 for predicting no change", "least_change_taken_as_resolved": "0.65 eV"}, "hole barrier": {"bar": "missed, with an error in a change of substrate of 0.80 eV, against a bar of 0.40 and 1.71 for predicting no change", "least_change_taken_as_resolved": "0.8 eV"}}, "failed": {"a barrier's change between two metals on one substrate": "an error of 0.44 eV, against a bar of 0.40 and 0.38 for predicting no change", "work of separation": "an error in a change of 1.04 J/m², against a bar of 0.45 and 0.54 for predicting no change"}}, "known_limit": "Against measurements of liquid metals on crystals with a gap, this method's works of separation did worse than predicting no change. They are those of ideal, clean faces, and can be many times the measured ones, above all on diamond, SiC and nitrides.", "warnings": ["Nothing tests how far the two crystals would react in time, or whether this interface could be grown. Other faces, endings or oxygen contents can give very different values."], "caution": "Some of these results are doubtful; see the notes after them.", "substrate": {"formula": "LiOH", "space_group": "P4/nmm", "lattice_lengths_A": [3.505, 3.505, 4.086], "face": "(001)", "cells_in_the_ending": 1, "outer_planes_before_relaxing": "H, O at 1.0 Å, Li₂ at 1.8 Å, O at 2.6 Å", "on_the_relaxed_bare_face": "each element's outermost atom lies at a depth of 0.0 Å for H, 1.0 Å for O and 1.8 Å for Li", "hse06_gap_eV": 6.19, "r2scan_rvv10_gap_without_spin_orbit_coupling_eV": 4.93, "spin_orbit_coupling_included": false, "bare_ionisation_energy_eV": 6.0, "bare_electron_affinity_eV": -0.19}, "film": {"formula": "HfN", "space_group": "Fm-3m", "lattice_lengths_A": [4.514, 4.514, 4.514], "face": "(100)", "cells_in_the_ending": 1, "outer_planes_before_relaxing": "HfN, HfN at 2.3 Å", "on_the_relaxed_bare_face": "each element's outermost atom lies at a depth of 0.0 Å for N and 0.1 Å for Hf", "note": "The lattice lengths are the unstrained crystal's, and the bare levels the strained film's.", "bare_work_function_eV": 2.38}, "fit": "5 cells of HfN(100) on 4 of LiOH(001), with [031] along [100], in 49.1 Å² and 180 atoms; the film is strained by −1.8% and −1.8% in the plane and +0.8% along its normal", "values": {"electron_barrier_eV": 0.43, "hole_barrier_eV": 5.75, "work_of_separation_J_per_m2": 0.57, "shortest_distance_across_A": 1.79, "interface_dipole_eV": 2.13}, "standard_errors": {}, "definitions": {"electron_barrier_eV": "The substrate's conduction edge less the Fermi level.", "hole_barrier_eV": "The Fermi level less the substrate's valence edge.", "work_of_separation_J_per_m2": "The energy to part the interface into two relaxed slabs, with the film still strained.", "shortest_distance_across_A": "The shortest distance between an atom of the substrate and one of the film.", "interface_dipole_eV": "How far joining raises the film's levels against the substrate's, from where a common vacuum level puts them."}, "search": ["the learned potential PET-MAD, with D3's dispersion, relaxed 32 placings, and has a work of separation of 0.78 J/m² for this one", "LiOH ends, before relaxing and in one cell of its face, in H, O at 1.0 Å, Li₂ at 1.8 Å, O at 2.6 Å", "HfN ends, before relaxing and in one cell of its face, in HfN, HfN at 2.3 Å"], "other_endings": [], "bonding": "shortest distance across 1.79 Å (N–H, the film's atom first); contacts within 1.17 times their covalent radii and 0.7 Å of both atoms' shortest: Hf–H 8.1 per nm² at 2.40 Å, Hf–O 8.1 per nm² at 2.76–2.78 Å", "structure": {"cell_A": [[7.009, 0.0, 0.0], [0.0, 7.009, 0.0], [0.0, 0.0, 46.08]], "symbols": "H O Li Li O H H O Li Li O H H O Li Li O H H O Li Li O H H O Li Li O H H O Li Li O H H O Li Li O H H O Li Li O H H O Li Li O H H O Li Li O H H O Li Li O H H O Li Li O H H O Li Li O H H O Li Li O H H O Li Li O H H O Li Li O H H O Li Li O H H O Li Li O H H O Li Li O H H O Li Li O H Hf N Hf N Hf N Hf N Hf N Hf N Hf N Hf N Hf N Hf N Hf N Hf N Hf N Hf N Hf N Hf N Hf N Hf N Hf N Hf N Hf N Hf N Hf N Hf N Hf N Hf N Hf N Hf N Hf N Hf N", "substrate_atoms": 120, "positions_from_the_learned_potential_A": [[7.01, 1.74, 6.62], [0.0, 1.75, 7.57], [0.0, 7.01, 8.41], [1.75, 1.75, 8.41], [1.76, 7.01, 9.26], [1.74, 7.0, 10.22], [7.0, 1.75, 10.69], [0.0, 1.75, 11.65], [0.0, 0.0, 12.49], [1.75, 1.75, 12.49], [1.75, 0.0, 13.34], [1.75, 0.0, 14.3], [0.0, 1.75, 14.78], [0.0, 1.75, 15.74], [0.0, 0.0, 16.58], [1.75, 1.75, 16.58], [1.75, 0.0, 17.42], [1.75, 0.0, 18.39], [0.0, 1.75, 18.86], [0.0, 1.75, 19.83], [0.0, 0.0, 20.67], [1.75, 1.75, 20.67], [1.75, 0.0, 21.51], [1.71, 6.98, 22.47], [6.99, 1.76, 22.94], [6.99, 1.77, 23.9], [6.92, 6.98, 24.67], [1.72, 1.69, 24.6], [1.52, 0.1, 25.64], [2.22, 6.87, 26.28], [7.01, 5.25, 6.62], [0.0, 5.25, 7.57], [0.0, 3.5, 8.41], [1.75, 5.25, 8.41], [1.76, 3.5, 9.26], [1.74, 3.49, 10.22], [7.0, 5.25, 10.69], [0.0, 5.26, 11.65], [0.0, 3.5, 12.49], [1.75, 5.26, 12.49], [1.75, 3.5, 13.34], [1.75, 3.5, 14.3], [0.0, 5.26, 14.78], [0.0, 5.26, 15.74], [0.0, 3.5, 16.58], [1.75, 5.26, 16.58], [1.75, 3.5, 17.42], [1.75, 3.5, 18.39], [0.0, 5.26, 18.86], [0.0, 5.26, 19.83], [0.0, 3.5, 20.67], [1.75, 5.26, 20.67], [1.75, 3.5, 21.51], [1.71, 3.53, 22.47], [6.99, 5.27, 22.87], [6.99, 5.27, 23.83], [0.05, 3.56, 24.67], [1.69, 5.34, 24.67], [1.82, 3.72, 25.63], [1.58, 3.04, 26.29], [3.5, 1.74, 6.62], [3.51, 1.75, 7.57], [3.51, 7.01, 8.41], [5.26, 1.75, 8.41], [5.26, 7.01, 9.26], [5.25, 7.0, 10.22], [3.5, 1.75, 10.69], [3.5, 1.75, 11.65], [3.5, 0.0, 12.49], [5.26, 1.75, 12.49], [5.26, 0.0, 13.34], [5.26, 0.0, 14.3], [3.5, 1.75, 14.78], [3.5, 1.75, 15.74], [3.5, 0.0, 16.58], [5.26, 1.75, 16.58], [5.26, 0.0, 17.42], [5.26, 0.0, 18.39], [3.5, 1.75, 18.86], [3.5, 1.75, 19.83], [3.5, 0.0, 20.67], [5.26, 1.75, 20.67], [5.26, 0.0, 21.51], [5.28, 6.98, 22.47], [3.48, 1.76, 22.93], [3.48, 1.76, 23.9], [3.57, 0.0, 24.59], [5.25, 1.85, 24.58], [5.15, 6.81, 25.64], [5.38, 0.5, 26.28], [3.5, 5.25, 6.62], [3.51, 5.25, 7.57], [3.51, 3.5, 8.41], [5.26, 5.25, 8.41], [5.26, 3.5, 9.26], [5.25, 3.49, 10.22], [3.5, 5.25, 10.69], [3.5, 5.26, 11.65], [3.5, 3.5, 12.49], [5.26, 5.26, 12.49], [5.26, 3.5, 13.34], [5.26, 3.5, 14.3], [3.5, 5.26, 14.78], [3.5, 5.26, 15.74], [3.5, 3.5, 16.58], [5.26, 5.26, 16.58], [5.26, 3.5, 17.42], [5.26, 3.5, 18.39], [3.5, 5.26, 18.86], [3.5, 5.26, 19.83], [3.5, 3.5, 20.67], [5.26, 5.26, 20.67], [5.26, 3.5, 21.51], [5.28, 3.54, 22.47], [3.47, 5.27, 22.93], [3.48, 5.27, 23.9], [3.4, 3.53, 24.58], [5.28, 5.2, 24.66], [5.44, 3.43, 25.64], [4.75, 3.67, 26.28], [4.19, 3.88, 39.24], [4.89, 5.98, 39.46], [4.89, 5.98, 37.07], [4.19, 3.88, 37.08], [4.19, 3.88, 34.81], [4.89, 5.98, 34.81], [4.89, 5.98, 32.5], [4.19, 3.87, 32.58], [4.19, 3.89, 30.29], [4.89, 5.98, 30.21], [4.9, 6.0, 28.02], [4.17, 3.88, 27.98], [5.59, 1.07, 39.24], [6.29, 3.18, 39.46], [6.29, 3.17, 37.07], [5.59, 1.07, 37.08], [5.59, 1.07, 34.81], [6.29, 3.18, 34.81], [6.29, 3.18, 32.5], [5.59, 1.07, 32.58], [5.6, 1.07, 30.29], [6.28, 3.17, 30.21], [6.27, 3.19, 28.02], [5.6, 1.09, 27.98], [1.39, 2.48, 39.24], [2.09, 4.58, 39.46], [2.08, 4.58, 37.07], [1.38, 2.47, 37.08], [1.38, 2.47, 34.81], [2.08, 4.58, 34.81], [2.08, 4.58, 32.5], [1.38, 2.47, 32.58], [1.37, 2.48, 30.29], [2.08, 4.57, 30.21], [2.07, 4.55, 28.03], [1.38, 2.45, 27.98], [2.79, 6.68, 39.24], [3.49, 1.77, 39.46], [3.49, 1.77, 37.07], [2.79, 6.68, 37.08], [2.78, 6.68, 34.81], [3.49, 1.77, 34.81], [3.48, 1.77, 32.52], [2.79, 6.68, 32.58], [2.78, 6.66, 30.3], [3.48, 1.77, 30.29], [3.49, 1.77, 28.19], [2.81, 6.67, 27.98], [6.99, 5.28, 39.24], [0.69, 0.37, 39.46], [0.68, 0.37, 37.07], [6.99, 5.28, 37.08], [6.99, 5.28, 34.81], [0.68, 0.37, 34.81], [0.68, 0.37, 32.5], [6.99, 5.28, 32.57], [6.99, 5.27, 30.27], [0.69, 0.37, 30.21], [0.71, 0.36, 28.02], [6.99, 5.27, 27.92]], "relaxed_positions_A": [[7.01, 1.74, 6.62], [0.0, 1.75, 7.57], [0.0, 7.01, 8.41], [1.75, 1.75, 8.41], [1.76, 7.01, 9.26], [1.74, 7.0, 10.22], [7.0, 1.75, 10.69], [0.0, 1.75, 11.65], [0.0, 0.0, 12.49], [1.75, 1.75, 12.49], [1.75, 0.0, 13.34], [1.75, 0.0, 14.3], [0.0, 1.75, 14.78], [0.0, 1.75, 15.74], [0.0, 0.0, 16.58], [1.75, 1.75, 16.58], [1.75, 0.0, 17.42], [1.75, 0.0, 18.39], [0.0, 1.75, 18.86], [0.0, 1.75, 19.83], [0.0, 0.0, 20.67], [1.75, 1.75, 20.67], [1.75, 0.0, 21.51], [1.73, 7.0, 22.47], [6.99, 1.76, 22.92], [6.99, 1.76, 23.88], [6.96, 7.0, 24.73], [1.73, 1.77, 24.65], [1.66, 0.08, 25.56], [2.22, 6.89, 26.34], [7.01, 5.25, 6.62], [0.0, 5.25, 7.57], [0.0, 3.5, 8.41], [1.75, 5.25, 8.41], [1.76, 3.5, 9.26], [1.74, 3.49, 10.22], [7.0, 5.25, 10.69], [0.0, 5.26, 11.65], [0.0, 3.5, 12.49], [1.75, 5.26, 12.49], [1.75, 3.5, 13.34], [1.75, 3.5, 14.3], [0.0, 5.26, 14.78], [0.0, 5.26, 15.74], [0.0, 3.5, 16.58], [1.75, 5.26, 16.58], [1.75, 3.5, 17.42], [1.75, 3.5, 18.39], [0.0, 5.26, 18.86], [0.0, 5.26, 19.83], [0.0, 3.5, 20.67], [1.75, 5.26, 20.67], [1.75, 3.5, 21.51], [1.74, 3.52, 22.47], [6.99, 5.27, 22.9], [6.99, 5.27, 23.86], [0.0, 3.54, 24.72], [1.71, 5.29, 24.72], [1.79, 3.59, 25.55], [1.6, 3.04, 26.34], [3.5, 1.74, 6.62], [3.51, 1.75, 7.57], [3.51, 7.01, 8.41], [5.26, 1.75, 8.41], [5.26, 7.01, 9.26], [5.25, 7.0, 10.22], [3.5, 1.75, 10.69], [3.5, 1.75, 11.65], [3.5, 0.0, 12.49], [5.26, 1.75, 12.49], [5.26, 0.0, 13.34], [5.26, 0.0, 14.3], [3.5, 1.75, 14.78], [3.5, 1.75, 15.74], [3.5, 0.0, 16.58], [5.26, 1.75, 16.58], [5.26, 0.0, 17.42], [5.26, 0.0, 18.39], [3.5, 1.75, 18.86], [3.5, 1.75, 19.83], [3.5, 0.0, 20.67], [5.26, 1.75, 20.67], [5.26, 0.0, 21.51], [5.26, 6.99, 22.47], [3.48, 1.76, 22.87], [3.48, 1.76, 23.83], [3.48, 0.02, 24.65], [5.23, 1.76, 24.64], [5.17, 6.95, 25.56], [5.37, 0.5, 26.34], [3.5, 5.25, 6.62], [3.51, 5.25, 7.57], [3.51, 3.5, 8.41], [5.26, 5.25, 8.41], [5.26, 3.5, 9.26], [5.25, 3.49, 10.22], [3.5, 5.25, 10.69], [3.5, 5.26, 11.65], [3.5, 3.5, 12.49], [5.26, 5.26, 12.49], [5.26, 3.5, 13.34], [5.26, 3.5, 14.3], [3.5, 5.26, 14.78], [3.5, 5.26, 15.74], [3.5, 3.5, 16.58], [5.26, 5.26, 16.58], [5.26, 3.5, 17.42], [5.26, 3.5, 18.39], [3.5, 5.26, 18.86], [3.5, 5.26, 19.83], [3.5, 3.5, 20.67], [5.26, 5.26, 20.67], [5.26, 3.5, 21.51], [5.27, 3.52, 22.47], [3.48, 5.27, 22.92], [3.48, 5.27, 23.88], [3.49, 3.51, 24.64], [5.26, 5.25, 24.72], [5.31, 3.45, 25.55], [4.75, 3.65, 26.34], [4.19, 3.88, 39.3], [4.89, 5.98, 39.52], [4.89, 5.98, 37.13], [4.19, 3.87, 37.14], [4.19, 3.88, 34.87], [4.89, 5.98, 34.87], [4.89, 5.97, 32.55], [4.19, 3.87, 32.65], [4.19, 3.89, 30.37], [4.89, 5.98, 30.27], [4.9, 5.98, 28.12], [4.18, 3.87, 28.03], [5.59, 1.07, 39.3], [6.3, 3.17, 39.52], [6.29, 3.17, 37.13], [5.59, 1.07, 37.14], [5.59, 1.07, 34.87], [6.29, 3.17, 34.87], [6.3, 3.17, 32.55], [5.58, 1.07, 32.65], [5.6, 1.07, 30.37], [6.28, 3.17, 30.27], [6.29, 3.18, 28.12], [5.59, 1.08, 28.03], [1.39, 2.47, 39.3], [2.09, 4.58, 39.52], [2.09, 4.57, 37.13], [1.39, 2.47, 37.14], [1.38, 2.47, 34.87], [2.09, 4.58, 34.87], [2.08, 4.58, 32.55], [1.39, 2.47, 32.65], [1.37, 2.47, 30.37], [2.08, 4.57, 30.27], [2.08, 4.57, 28.13], [1.38, 2.46, 28.03], [2.79, 6.68, 39.3], [3.49, 1.77, 39.52], [3.49, 1.77, 37.13], [2.79, 6.68, 37.14], [2.79, 6.68, 34.87], [3.49, 1.77, 34.87], [3.49, 1.77, 32.56], [2.79, 6.68, 32.65], [2.78, 6.67, 30.37], [3.49, 1.77, 30.32], [3.49, 1.77, 28.21], [2.8, 6.68, 28.03], [7.0, 5.28, 39.3], [0.69, 0.37, 39.52], [0.68, 0.37, 37.13], [6.99, 5.28, 37.14], [6.99, 5.28, 34.87], [0.68, 0.37, 34.87], [0.68, 0.37, 32.55], [6.99, 5.28, 32.65], [6.99, 5.28, 30.37], [0.69, 0.37, 30.27], [0.68, 0.36, 28.12], [6.99, 5.28, 28.01]], "largest_force_eV_per_A": 0.06}, "notes_on_the_results": {"warnings": ["The slab of LiOH carries a field, by which its levels are put 0.31 eV lower at the interface than in its middle. The values are less sure for that."]}, "run_times": ["structure search with the learned potential PET-MAD and D3 (180 atoms): 419 s on 16 vCPUs (AMD EPYC).", "r²SCAN+rVV10 potentials and edges of a bulk crystal in our DFT code (6 atoms): 3 s on 16 vCPUs (AMD EPYC).", "HSE06 band edges of a bulk crystal in our DFT code (6 atoms): 5 s on 16 vCPUs (AMD EPYC).", "r²SCAN+rVV10 relaxation of a slab in our DFT code (180 atoms): 6,236 s on 16 vCPUs (Intel Xeon).", "r²SCAN+rVV10 single point of a slab in our DFT code, 2 runs (60 to 180 atoms): 435 to 9,167 s each on 16 vCPUs (Intel Xeon).", "r²SCAN+rVV10 relaxation of a slab in our DFT code (120 atoms): 63 s on 16 vCPUs (Intel Xeon).", "r²SCAN+rVV10 single point of a slab in our DFT code (120 atoms): 94 s on 16 vCPUs (Intel Xeon).", "r²SCAN+rVV10 relaxation of a slab in our DFT code (60 atoms): 154 s on 16 vCPUs (Intel Xeon)."]}